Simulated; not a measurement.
{"series": "Adsorption of TiCl4 on hydroxylated HfO₂", "what_changes": "its form and face", "about": "These values are gathered from the members' own records, and the series may have further members that aren't given here. A pair of members is compared in the methods that have both. The methods disagree on it if two put it in opposite orders, each by more than any stated margin, and it's otherwise too close to tell if one is within that margin. Signs are counted likewise. A percentage is null where the mean size is within the margin. Agreement between methods doesn't show that they're right.", "quantities": [{"quantity": "adsorption energy, in eV", "methods_and_checks": ["Plane-wave PAW DFT, with one adsorbate in a periodic slab's cell. A learned potential proposed the poses, r²SCAN+rVV10 relaxed the best, and the other functionals took its lowest structure, which they relaxed again on metals and left as it was elsewhere, so another form may be lower in them. Each value is for the lowest structure found in which the adsorbate stays whole, counted from the clean slab and the free adsorbate, and is negative for binding. A member that reacted in every start, or in effect in its lowest structure, is missing. Reactions weren't searched for and no barrier was calculated, so a member with no remark on a lower product may be only metastable too. Members can also differ in their cell, as each one's coverage shows, and unlike surfaces in their slab's thickness and in how fully they're ended."], "members": [{"member": "hydroxylated monoclinic HfO₂(-111), with 2.3 terminal OH and 2.3 bridging OH per nm²", "note": "0.8 per nm²; Ti bonded to the surface's O at 1.75 Å, hydrogen-bonded, with 1 O–H bond of the slab opened; its class is unchecked against measurements", "r²SCAN+rVV10": -2.45, "rev-vdW-DF2": -1.99, "RPBE-D3": -1.87, "HSE06-D3": -2.73, "ωB97M-V": -2.6}, {"member": "hydroxylated monoclinic HfO₂(001), with 7.6 bridging OH per nm²", "note": "0.9 per nm²; Ti bonded to the surface's O at 1.90 Å, hydrogen-bonded; its class is unchecked against measurements", "r²SCAN+rVV10": -2.17, "rev-vdW-DF2": -1.72, "RPBE-D3": -1.48, "HSE06-D3": -2.4, "ωB97M-V": -2.3}, {"member": "amorphous HfO₂ with 6.7 OH per nm²", "note": "0.8 per nm²; Ti bonded to the surface's O at 1.71 Å, hydrogen-bonded, with 1 O–H bond of the slab opened, reaching below the outermost atoms; its class is unchecked against measurements", "r²SCAN+rVV10": -2.26, "rev-vdW-DF2": -1.87, "RPBE-D3": -1.85, "HSE06-D3": -2.45, "ωB97M-V": -2.45}], "agreement": {"margin": 0.05, "all methods": {"on_each_member's_sign": {"agree": 3, "disagree": 0}, "on_each_pair's_order": {"agree": 1, "disagree": 0, "too_close_to_tell": 2}}, "rev-vdW-DF2 against r²SCAN+rVV10": {"on_each_member's_sign": {"agree": 3, "disagree": 0}, "on_each_pair's_order": {"agree": 3, "disagree": 0}, "mean_difference": 0.433, "mean_absolute_difference_as_percent_of_the_mean_size": 18.9, "mean_absolute_difference_in_changes_between_members_as_percent_of_their_mean_size": 25.0}, "RPBE-D3 against r²SCAN+rVV10": {"on_each_member's_sign": {"agree": 3, "disagree": 0}, "on_each_pair's_order": {"agree": 2, "disagree": 0, "too_close_to_tell": 1}, "mean_difference": 0.56, "mean_absolute_difference_as_percent_of_the_mean_size": 24.4, "mean_absolute_difference_in_changes_between_members_as_percent_of_their_mean_size": 100.0}, "HSE06-D3 against r²SCAN+rVV10": {"on_each_member's_sign": {"agree": 3, "disagree": 0}, "on_each_pair's_order": {"agree": 2, "disagree": 0, "too_close_to_tell": 1}, "mean_difference": -0.233, "mean_absolute_difference_as_percent_of_the_mean_size": 10.2, "mean_absolute_difference_in_changes_between_members_as_percent_of_their_mean_size": 32.1}, "ωB97M-V against r²SCAN+rVV10": {"on_each_member's_sign": {"agree": 3, "disagree": 0}, "on_each_pair's_order": {"agree": 3, "disagree": 0}, "mean_difference": -0.157, "mean_absolute_difference_as_percent_of_the_mean_size": 6.8, "mean_absolute_difference_in_changes_between_members_as_percent_of_their_mean_size": 21.4}}}]}